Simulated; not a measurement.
{"formula": "Sc6Zn5Ga", "space_group": "Cmmm", "property": "plasma frequency and Fermi velocity", "method": {"name": "r²SCAN", "program": "The DFT code and BoltzTraP2 26.3.1", "known_error": "In our tests on 28 metals, its plasma frequencies missed the measured ones by 13% in the median and were mostly too high, most of all in the magnets Fe and FeSn, at 1.7 and 2.6 times the measured."}, "notes": ["BoltzTraP2 interpolated the bands from 2760 irreducible k-points. The sums over the Fermi surface are at 300 K, without spin–orbit coupling. The plasma frequency is Drude's, unscreened. All electrons are taken to have one mean free path λ, which isn't calculated. Correlations that make electrons heavier are left out."], "values": {"plasma_frequency_eV": 3.67, "rms_fermi_velocity_1e5_m_per_s": 3.57, "resistivity_times_mean_free_path_1e-16_ohm_m2": 14.5, "lowest_plasma_frequency_eV": 3.51, "highest_plasma_frequency_eV": 3.77, "resistivity_times_mean_free_path_along_best_axis_1e-16_ohm_m2": 13.6, "resistivity_times_mean_free_path_along_worst_axis_1e-16_ohm_m2": 15.3}, "structure": {"cell": {"a": 4.713, "b": 14.148, "c": 6.654}, "sites": [["Sc", "4k", 0, 0, 0.2497], ["Sc", "8n", 0, 0.3332, 0.2487], ["Zn", "2b", 0.5, 0, 0], ["Zn", "4i", 0, 0.1662, 0], ["Zn", "4j", 0, 0.1703, 0.5], ["Ga", "2c", 0.5, 0, 0.5]], "relaxed_in": "r²SCAN", "starting_structure": "a guess, made by putting other elements into another crystal's structure, and relaxing or resizing it with learned potentials"}, "ground_state": {"method": "r²SCAN", "program": "dft", "energy_above_hull_meV_per_atom": 0, "magnetic_order": "none"}, "notes_on_the_results": {"notes": ["The plasma frequency is 3.77 eV along a, 3.73 along b and 3.51 along c, with a root mean square of 3.67. On their own k-mesh, these sums have 0.75 states per eV and atom at the Fermi level.", "The resistivity times λ is 13.6 × 10⁻¹⁶ Ω m² along a, 14.6 along b and 15.3 along c, with a harmonic mean of 14.5."]}, "run_times": {"this_property": ["r²SCAN single point with band energies, 10 runs (12 atoms, 192 k-points): from 11 s (bands at 70 k-points) to 44 s (bands at 1,380 k-points) on 16 vCPUs (AMD EPYC), summing to 3.8 min.", "BoltzTraP2, band interpolation and Boltzmann transport, 5 runs (12 atoms, 9 bands): from 4 s (70 irreducible k-points) to 54 s (2,760 irreducible k-points) on 4 vCPUs (AMD EPYC), summing to 78 s.", "Together these used 66 vCPU-minutes."]}}